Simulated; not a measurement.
{"series": "The 180° wall on (10-10), the zigzag inversion boundary IDB*, in GaN alloyed with B, in arrangement 1", "what_changes": "the share of its Ga that is replaced", "about": "These values are gathered from the members' own records, and the series may have further members that aren't given here. A pair of members is compared in the methods that have both. The methods disagree on it if two put it in opposite orders, each by more than any stated margin, and it's otherwise too close to tell if one is within that margin. Signs are counted likewise. A percentage is null where the mean size is within the margin. Agreement between methods doesn't show that they're right.", "quantities": [{"quantity": "the wall's energy, in mJ/m²", "methods_and_checks": ["Plane-wave PAW DFT at 0 K in the DFT code. The structures are r²SCAN+rVV10's, and the other methods are single points on those, scaled to their own lattices. No directly measured wall energy was found to check these against."], "members": [{"member": "4.6%", "r²SCAN+rVV10": 335.0, "r²SCAN": 314.0, "PBEsol": 313.0, "LDA": 343.0, "HSE06": 302.0}, {"member": "8.3%", "r²SCAN+rVV10": 342.0, "r²SCAN": 320.0, "PBEsol": 320.0, "LDA": 352.0, "HSE06": 307.0}, {"member": "13.0%", "r²SCAN+rVV10": 335.0, "r²SCAN": 311.0, "PBEsol": 323.0, "LDA": 358.0, "HSE06": 300.0}, {"member": "16.7%", "r²SCAN+rVV10": 357.0, "r²SCAN": 335.0, "PBEsol": 338.0, "LDA": 373.0, "HSE06": 323.0}], "agreement": {"margin": 10.0, "all methods": {"on_each_member's_sign": {"agree": 4, "disagree": 0}, "on_each_pair's_order": {"agree": 3, "disagree": 0, "too_close_to_tell": 3}}, "r²SCAN against r²SCAN+rVV10": {"on_each_member's_sign": {"agree": 4, "disagree": 0}, "on_each_pair's_order": {"agree": 3, "disagree": 0, "too_close_to_tell": 3}, "mean_difference": -22.2, "mean_absolute_difference_as_percent_of_the_mean_size": 6.5, "mean_absolute_difference_in_changes_between_members_as_percent_of_their_mean_size": 12.3}, "PBEsol against r²SCAN+rVV10": {"on_each_member's_sign": {"agree": 4, "disagree": 0}, "on_each_pair's_order": {"agree": 3, "disagree": 0, "too_close_to_tell": 3}, "mean_difference": -18.8, "mean_absolute_difference_as_percent_of_the_mean_size": 5.5, "mean_absolute_difference_in_changes_between_members_as_percent_of_their_mean_size": 45.2}, "LDA against r²SCAN+rVV10": {"on_each_member's_sign": {"agree": 4, "disagree": 0}, "on_each_pair's_order": {"agree": 3, "disagree": 0, "too_close_to_tell": 3}, "mean_difference": 14.2, "mean_absolute_difference_as_percent_of_the_mean_size": 4.2, "mean_absolute_difference_in_changes_between_members_as_percent_of_their_mean_size": 69.9}, "HSE06 against r²SCAN+rVV10": {"on_each_member's_sign": {"agree": 4, "disagree": 0}, "on_each_pair's_order": {"agree": 3, "disagree": 0, "too_close_to_tell": 3}, "mean_difference": -34.2, "mean_absolute_difference_as_percent_of_the_mean_size": 10.0, "mean_absolute_difference_in_changes_between_members_as_percent_of_their_mean_size": 9.6}}}, {"quantity": "the mean barrier to one step of the wall, in mJ/m²", "methods_and_checks": ["Plane-wave PAW DFT at 0 K in the DFT code. The structures are r²SCAN+rVV10's, and the other methods are single points on those, scaled to their own lattices. These barriers are for a periodic cell, and none has been checked against a measurement. In AlN eight defects' effects on one changed by 100% of their mean size, on average, in a cell of twice the area. The wall was held flat, so that all the rows of atoms in one plane reverse together. A wall that moves row by row meets lower barriers."], "members": [{"member": "4.6%", "r²SCAN+rVV10": 563.0, "r²SCAN": 558.0, "PBEsol": 539.0, "LDA": 575.0, "HSE06": 559.0}, {"member": "8.3%", "r²SCAN+rVV10": 549.0, "r²SCAN": 542.0, "PBEsol": 526.0, "LDA": 562.0, "HSE06": 544.0}, {"member": "13.0%", "r²SCAN+rVV10": 617.0, "r²SCAN": 611.0, "PBEsol": 592.0, "LDA": 631.0, "HSE06": 617.0}, {"member": "16.7%", "r²SCAN+rVV10": 556.0, "r²SCAN": 542.0, "PBEsol": 560.0, "LDA": 607.0, "HSE06": 548.0}], "agreement": {"margin": 10.0, "all methods": {"on_each_member's_sign": {"agree": 4, "disagree": 0}, "on_each_pair's_order": {"agree": 4, "disagree": 1, "too_close_to_tell": 1}}, "r²SCAN against r²SCAN+rVV10": {"on_each_member's_sign": {"agree": 4, "disagree": 0}, "on_each_pair's_order": {"agree": 4, "disagree": 0, "too_close_to_tell": 2}, "mean_difference": -8.0, "mean_absolute_difference_as_percent_of_the_mean_size": 1.4, "mean_absolute_difference_in_changes_between_members_as_percent_of_their_mean_size": 13.3}, "PBEsol against r²SCAN+rVV10": {"on_each_member's_sign": {"agree": 4, "disagree": 0}, "on_each_pair's_order": {"agree": 4, "disagree": 0, "too_close_to_tell": 2}, "mean_difference": -17.0, "mean_absolute_difference_as_percent_of_the_mean_size": 3.3, "mean_absolute_difference_in_changes_between_members_as_percent_of_their_mean_size": 41.7}, "LDA against r²SCAN+rVV10": {"on_each_member's_sign": {"agree": 4, "disagree": 0}, "on_each_pair's_order": {"agree": 4, "disagree": 0, "too_close_to_tell": 2}, "mean_difference": 22.5, "mean_absolute_difference_as_percent_of_the_mean_size": 3.9, "mean_absolute_difference_in_changes_between_members_as_percent_of_their_mean_size": 55.9}, "HSE06 against r²SCAN+rVV10": {"on_each_member's_sign": {"agree": 4, "disagree": 0}, "on_each_pair's_order": {"agree": 4, "disagree": 0, "too_close_to_tell": 2}, "mean_difference": -4.25, "mean_absolute_difference_as_percent_of_the_mean_size": 0.7, "mean_absolute_difference_in_changes_between_members_as_percent_of_their_mean_size": 11.8}}}]}